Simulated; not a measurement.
{"material": "amorphous Si₁₈Ge₅Se₆₇S₁₀", "family": "chalcogenide glasses", "design": {"Ge": 5, "As": 0, "Sb": 0, "Si": 18, "Ga": 0, "chalcogens": {"Se": 87, "S": 13}}, "nominal_atomic_percent": {"Si": 18, "Ge": 5, "Se": 66.99, "S": 10.01}, "method": "One small cell of this glass, which a learned potential quenched from the melt. r²SCAN-D3 in the DFT code relaxed the atoms without spin, in a cell whose volume the potential had set, and HSE06 was run on the result. A gap lies between a cell's highest filled and lowest empty levels at Γ. The gap without tail states leaves about four orbitals per hundred atoms out of each band. The formation energy is from the elements' crystals, with no correction. The quench is many orders of magnitude faster than any real melt's, and the glass has no hydrogen or pores, so a deposited film may be denser or lighter. This composition may crystallise or unmix when it is really melted. In tests r²SCAN-D3 lowered the potential's resting cells by 20 to 75 meV/atom, so the potential's structures are approximate.", "check_against_measurements": "None of these values has been checked against measurements.", "atoms_in_the_cell": {"Ge": 4, "S": 8, "Se": 54, "Si": 15}, "shows_crystalline_order": false, "formation_energy_ev_per_atom": -0.252, "r2scan_gap_ev": 0.105, "r2scan_gap_without_tail_states_ev": 2.005, "hse06_gap_ev": 0.202, "hse06_gap_without_tail_states_ev": 2.67, "relaxation": {"converged": true, "steps": 29, "energy_change_ev": -2.339, "largest_force_left_ev_per_angstrom": 0.05}, "structure_from_the_learned_potential": {"cubic_cell_side_angstrom": 13.849, "positions_angstrom": {"Ge": [[8.142, 4.625, 3.07], [5.84, 9.694, 1.929], [0.181, 8.264, 2.479], [0.645, 3.182, 0.141]], "S": [[7.15, 3.94, 4.961], [5.407, 3.619, 11.875], [10.332, 12.652, 12.584], [9.016, 13.473, 0.095], [13.518, 0.775, 6.49], [1.249, 0.402, 9.417], [2.63, 4.189, 0.011], [4.806, 6.978, 10.805]], "Se": [[12.997, 4.729, 1.143], [9.607, 13.342, 3.672], [12.551, 0.947, 1.999], [3.09, 0.895, 12.376], [9.784, 6.296, 3.341], [7.195, 10.832, 12.429], [7.674, 1.174, 2.573], [2.488, 4.15, 10.259], [6.073, 11.338, 8.844], [9.674, 3.2, 11.888], [9.425, 10.251, 1.55], [10.175, 5.404, 6.86], [1.197, 7.369, 12.672], [9.144, 2.813, 1.891], [2.907, 2.469, 6.912], [11.121, 4.944, 4.757], [11.845, 6.691, 7.913], [6.184, 5.478, 2.022], [13.176, 8.167, 4.686], [13.435, 3.532, 8.384], [0.575, 3.923, 4.646], [4.557, 9.009, 3.771], [11.778, 6.192, 11.687], [12.681, 10.302, 7.657], [4.025, 2.642, 3.345], [12.177, 8.158, 1.006], [9.737, 3.709, 9.583], [7.27, 9.884, 5.494], [1.383, 10.254, 2.107], [1.385, 8.293, 5.842], [0.664, 8.903, 8.017], [13.48, 2.469, 11.973], [9.86, 5.35, 12.787], [4.402, 8.962, 0.2], [0.963, 1.376, 1.659], [11.564, 11.993, 4.159], [11.53, 0.397, 9.712], [7.887, 8.482, 1.802], [7.893, 0.537, 9.649], [12.647, 12.435, 2.16], [1.956, 6.729, 2.163], [6.78, 13.828, 6.121], [13.814, 12.696, 12.448], [9.939, 1.874, 6.511], [5.739, 4.805, 8.354], [9.324, 11.066, 11.417], [10.842, 8.839, 7.941], [6.228, 12.028, 1.976], [0.219, 9.156, 11.462], [7.71, 8.007, 8.72], [3.926, 5.656, 5.146], [1.561, 11.023, 11.976], [9.58, 11.987, 7.244], [4.459, 8.34, 7.392]], "Si": [[0.985, 0.693, 11.507], [3.07, 8.718, 2.046], [13.311, 1.252, 8.581], [0.666, 2.675, 6.549], [9.034, 13.728, 5.847], [6.464, 9.497, 7.473], [3.33, 3.163, 12.132], [4.641, 4.894, 10.344], [9.777, 1.557, 8.777], [7.575, 12.821, 8.0], [5.361, 4.421, 3.875], [2.834, 3.664, 4.991], [5.658, 7.041, 8.835], [7.949, 11.684, 0.558], [13.074, 6.52, 13.545]]}}, "structure_relaxed_by_dft": {"cubic_cell_side_angstrom": 13.849, "positions_angstrom": {"Ge": [[7.878, 5.052, 3.049], [5.82, 9.913, 1.854], [0.185, 8.196, 2.649], [0.647, 2.936, 0.137]], "S": [[7.065, 4.173, 4.925], [5.475, 3.426, 11.943], [10.882, 12.106, 12.585], [9.571, 13.156, 13.834], [13.302, 0.416, 6.547], [0.81, 13.648, 9.507], [2.648, 3.854, 13.706], [4.875, 6.815, 10.96]], "Se": [[13.103, 4.622, 1.062], [9.372, 0.174, 3.457], [12.679, 1.067, 2.59], [3.19, 0.646, 12.082], [9.439, 6.774, 3.475], [8.303, 9.966, 12.582], [7.799, 1.527, 2.299], [2.713, 3.947, 10.046], [6.056, 11.468, 8.74], [9.619, 3.356, 12.031], [9.441, 10.099, 2.196], [9.798, 5.999, 6.998], [1.233, 6.999, 12.434], [9.055, 3.413, 1.758], [2.752, 1.917, 6.822], [10.637, 5.354, 4.907], [11.625, 6.967, 8.104], [5.776, 5.649, 2.102], [13.229, 7.667, 4.841], [13.341, 3.162, 8.482], [0.456, 3.671, 4.841], [4.617, 9.441, 3.826], [11.742, 6.319, 11.719], [12.432, 10.543, 6.838], [4.007, 2.622, 3.39], [12.271, 8.057, 1.052], [9.699, 3.789, 9.665], [7.705, 9.805, 5.692], [1.259, 10.299, 2.508], [1.274, 8.151, 6.031], [0.846, 10.35, 7.026], [13.38, 1.917, 12.15], [9.643, 5.617, 12.545], [4.227, 9.196, 0.278], [1.028, 1.32, 1.847], [11.525, 11.682, 3.892], [11.127, 0.256, 9.629], [7.759, 8.555, 1.507], [7.607, 0.74, 9.474], [12.517, 12.591, 2.101], [2.096, 6.853, 2.255], [6.465, 0.34, 5.945], [0.595, 12.181, 12.853], [9.791, 2.199, 6.555], [6.114, 4.833, 8.536], [9.436, 11.434, 11.08], [11.33, 9.248, 8.513], [6.49, 12.144, 1.427], [0.438, 8.782, 11.031], [7.824, 8.219, 9.205], [3.714, 5.415, 5.466], [1.789, 10.586, 11.51], [9.292, 12.35, 6.823], [4.77, 8.29, 7.541]], "Si": [[0.983, 0.228, 11.602], [3.058, 8.923, 2.22], [13.043, 0.909, 8.62], [0.512, 2.279, 6.632], [8.715, 0.399, 5.635], [6.718, 9.524, 7.621], [3.4, 2.909, 11.938], [4.822, 4.752, 10.389], [9.55, 1.708, 8.777], [7.305, 13.061, 7.774], [5.171, 4.5, 3.983], [2.722, 3.397, 5.103], [5.892, 7.042, 9.087], [8.476, 11.396, 0.553], [13.126, 6.462, 13.522]]}}, "run_times": ["a learned potential's quench at 0.5 K/ps in LAMMPS, 4 melts to a run, 4 runs (400 atoms): 5,720 to 5,897 s each on 4 vCPUs (AMD EPYC).", "a learned potential's quench of 6 small cells in LAMMPS (79 atoms): 171 s on 4 vCPUs (AMD EPYC).", "r²SCAN-D3 relaxation, 6 runs (79 to 81 atoms): 205 to 773 s each on 16 vCPUs (Intel Xeon).", "r²SCAN-D3 single point, 6 runs (79 to 81 atoms): 13 to 30 s each on 16 vCPUs (Intel Xeon).", "HSE06 single point, 6 runs (79 to 81 atoms): 38 to 82 s each on 16 vCPUs (Intel Xeon)."]}